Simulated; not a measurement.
{"formula": "La6PtCl11", "space_group": "C2/m", "property": "magnetic ground state among collinear orders", "method": {"name": "r²SCAN+rVV10", "program": "dft", "known_error": "On insulators without a U in our tests, it told rightly whether a magnet has a net moment or is an antiferromagnet in 124 of 135, missed measured ordered moments by 0.4 μB on average, and gave an order to 9 of 22 that really have none. Its competing phases and elements may have used any of our builds. Put on one zero, their energies agreed within 0.13 meV per atom in nine of ten, but about one magnetic run in fifty ended in another state."}, "notes": ["The moments are spins alone, and a site's is that within a sphere whose radius is about 0.4 of its atom's shortest bond.", "A label such as La1 counts that element's sites, in the structure's order.", "The values leave out spin–orbit coupling."], "caution": "Some of these results are doubtful; see the notes after them.", "structure": {"cell": {"a": 10.416, "b": 12.867, "c": 7.495, "beta": 94.17}, "sites": [["La", "4i", 0.2034, 0, 0.2462], ["La", "8j", 0.1354, 0.1556, 0.7706], ["Pt", "2a", 0, 0, 0], ["Cl", "2c", 0, 0, 0.5], ["Cl", "4i", 0.3103, 0, 0.6353], ["Cl", "8j", 0.126, 0.2181, 0.3633], ["Cl", "8j", 0.1509, 0.3558, 0.9478]], "relaxed_in": "r²SCAN+rVV10", "starting_structure": "a guess, made by putting other elements into another crystal's structure, and relaxing or resizing it with learned potentials"}, "values": {"magnetic_order": "antiferromagnetic", "kind_of_order_is_decided_in_this_method": false, "net_moment_μB_per_formula_unit": 0.0, "site_moments_μB": {"La1": [0.07, -0.07], "La2": [0.05, -0.05], "Pt": [0.01, -0.01], "Cl1": [0.01, -0.01]}, "list_of_orders": [{"order": "the ground state's order (spins opposed in none of the La1–La2 pairs at 4.51 Å, half of the La2–La2 pairs at 4.71 Å, half at 5.75 Å, none of the La1–La1 pairs at 5.90 Å and none of the La2–La2 pairs at 6.23 Å)", "energy_meV_per_magnetic_atom": -0.1}, {"order": "parallel spins", "energy_meV_per_magnetic_atom": 0}, {"order": "spins opposed in none of the La1–La2 pairs at 4.51 Å, all of the La2–La2 pairs at 4.71 Å, all at 5.75 Å, none of the La1–La1 pairs at 5.90 Å and none of the La2–La2 pairs at 6.23 Å", "energy_meV_per_magnetic_atom": 0.0}, {"order": "spins opposed in all of the La1–La2 pairs at 4.51 Å, half of the La2–La2 pairs at 4.71 Å, half at 5.75 Å, all of the La1–La1 pairs at 5.90 Å and all of the La2–La2 pairs at 6.23 Å", "energy_meV_per_magnetic_atom": 0.4}]}, "ground_state": {"method": "r²SCAN+rVV10", "program": "dft", "energy_above_hull_meV_per_atom": 0}, "notes_on_the_results": {"notes": ["By their coarse meshes of k-points, the list's energies can be several meV off.", "The magnetic order is undecided, since the lowest states are too close to rank with confidence. One of them has a net moment of 1.0 μB per formula unit, and the values are for another. Spins are parallel out to 4.60 Å, and opposed in half of the La2–La2 pairs at 4.71 Å and in half of the La1–La2 pairs at 4.74 Å. The pairs that Cl bridges at over 140° are La–Cl–La at 5.90 Å (180°) and 6.23 Å (180°), all parallel. Each spin is spread over several atoms or lies between them. The spin density's absolute value adds up to 1.17 μB per formula unit, and the moments within atomic spheres, without their signs, to 0.39. The state that counts as parallel spins has a net moment of 1.00 μB per formula unit.", "This is the lowest state found from 21 collinear starts. The list's distances and energies, per La, are from rougher runs with fewer k-points, on the structure relaxed from parallel spins. With the full k-points, and relaxed only where that promised a gain, this state lies 0.1 meV per La below parallel spins. Relaxing this order promised next to no gain, so its structure is the one to which the parallel start relaxed. Most of the moment lies outside the spheres of the atoms that count as magnetic, so these energies aren't couplings between those atoms' spins. The list leaves out the starts that lost their opposed spins, or that were compared only on other k-points, and some higher states.", "The ground state's band edges weren't searched for again with spin–orbit coupling, so its gap with that may be too wide.", "In r²SCAN+rVV10, a gap as narrow as this crystal's is often half the real one, or less."]}}